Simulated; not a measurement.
{"property": "nucleation of a metal on a surface: a small cluster, flat against heaped", "metal": "Nb", "atoms": 3, "substrate": "α-cristobalite SiO₂(101) with 2.4 OSiMe₃ and 2.4 OH per nm²", "series": ["Nb clusters on α-cristobalite SiO₂(101) with 2.4 OSiMe₃ and 2.4 OH per nm², by the number of atoms", "Clusters of 3 atoms on α-cristobalite SiO₂(101) with 2.4 OSiMe₃ and 2.4 OH per nm², by the metal", "Clusters of 3 Nb atoms, by the substrate"], "slab": "The slab was cut from the bulk crystal, with two sheets of tetrahedra. Its lowest layers are held at the bulk's places, and their cut bonds are capped with H. Its top was annealed with the learned potential PET-MAD-S 1.6, and r²SCAN+rVV10 then chose among several forms. SiMe₃ took the place of H in half of the silanols. Its cell has 160 atoms. The groups are crowded, and this is one of several ways to place them.", "method": "Plane-wave PAW DFT, with a dipole correction, a 2×2 k-mesh and 0.03 eV of Gaussian smearing, from which the energies are extrapolated to none. r²SCAN+rVV10 (cutoff 570 eV) chose the structures. PBEsol (510 eV) and rev-vdW-DF2 (510 eV) relaxed those again wherever they give a value, with no wider search. All are on r²SCAN+rVV10's lattice. In the DFT code each final energy had a search for lower electronic states with collinear spins, which doesn't try every magnetic order. There is no spin–orbit, zero-point or thermal term, and no vibrations were calculated. The free atom is in each method's lowest state, which needn't be the real atom's.", "search": "The learned potentials PET-MAD-S v1.6.0 and PET-OMat-S v1.0.0 (with D3) and a third one relaxed 474 random, grown and altered starts, some of them as deep as the lone adatom, and any that split or came within 4.3 Å of its periodic image was dropped. r²SCAN+rVV10 at 450 eV on a 1×1 k-mesh shifted off Γ began to relax 44 of their low structures, and went on with 15, of which 6 had the full settings. A potential also chose some of the relaxations' steps, but every structure here ends on DFT's own forces (at most 0.06 eV/Å, or 0.08 in the other relaxed methods).", "definitions": "A cluster is heaped if an atom sits on top of others, or stands over 1.2 Å above one and clearly further from the slab, so an upright one counts. Any other is called flat, and can be tilted, puckered or even three-dimensional. Either may be a saddle. One under which a bond of the slab has parted counts apart, as reacted. Reactions, alloying and defects weren't searched for. But for their difference, the energies are of the lower of flat and heaped, and a positive binding is a gain.", "known_errors": "This method missed our own marks against measurements. In r²SCAN+rVV10, dimers' binding on metals had a median error of 47% (0.09 eV; always guessing the measured median gives 34%), too strong in 6 of 14, with the right sign in 10 of 11 changes over 0.1 eV. Lone atoms' binding, nearly all on metals, had a median error of 26% (0.53 eV; always guessing the measured median gives 15%), too strong in 21 of 26, with the right sign in 48 of 62 changes over 0.1 eV. Whether the flat cluster of six is the lower gave the observed wetting in 50 of 59 pairs, and wrongly said 'wets' in 9 and 'does not wet' in 0, while guessing that metals alone are wetted gets 50. No nitride, silica or passivated face was among these. A search of twice the effort from another seed, on 25 random pairs of this sort, ended over 0.1 eV lower for 8 of 129 structures and as much higher for 1 (by at most 1.2 eV, or 11% of that one's binding against free atoms). It found 6 forms that the first hadn't, and missed 3. With a denser mesh (and a metal one layer thicker) or a wider sheet, the binding per atom of 12 clusters of four against free atoms moved by at most 0.09 eV (2%). Heaped less flat moved by at most 0.11 eV (10% of its mean size), but for one case whose new search missed the lowest heap, by 2.0 eV.", "doubts": ["Some of these results are doubtful; see the notes after them."], "energies_eV": {"heaped less flat, for the whole cluster (positive if flat is lower)": {"r²SCAN+rVV10": 0.22, "rev-vdW-DF2": 0.18}, "binding per atom, against lone adatoms": {"r²SCAN+rVV10": 2.07, "PBEsol": 3.09, "rev-vdW-DF2": 2.74}, "binding of the last atom, against a lone adatom": {"r²SCAN+rVV10": 3.22, "rev-vdW-DF2": 3.89}, "energy per atom over the bulk metal": {"r²SCAN+rVV10": 3.66, "PBEsol": 3.68, "rev-vdW-DF2": 3.6}, "binding per atom, against free atoms": {"r²SCAN+rVV10": 3.1, "PBEsol": 4.03, "rev-vdW-DF2": 3.74}}, "agreement_on_the_sign": {"heaped less flat, for the whole cluster (positive if flat is lower)": "all 2 methods agree", "binding per atom, against lone adatoms": "all 3 methods agree"}, "changes_of_form": ["In PBEsol the heaped cluster reacted with the surface.", "Of the heaped structures that r²SCAN+rVV10 followed, 1 became flat and 6 reacted with the surface. So the one that is given may be barely stable, or a saddle."], "reacted_over_the_lowest_intact_in_r²SCAN+rVV10_eV": -3.18, "structures_in_r²SCAN+rVV10": {"surface_cell_ang": [[12.86, 0.0], [-2.05, 12.69]], "flat": {"shape": "planar", "raised_atoms": 0, "distances_between_neighbours_ang": [2.4, 2.41, 2.45], "each_atom's_nearest_in_the_slab_ang": ["O 2.30, Si 2.63", "O 2.14", "H 2.03, O 2.43, C 2.60"], "heights_over_the_clean_slab's_highest_atom_but_H_ang": [-2.43, -1.83, -2.45], "largest_move_of_a_slab_atom_but_H_ang": 1.29, "bader_charge_e": 1.25, "atoms'_Hirshfeld_moments_muB": [0.6, 0.3, -0.1], "moment_of_the_cell_muB": 1.0, "highest_filled_and_lowest_empty_level_on_the_mesh_from_the_vacuum_eV": [-2.77, -1.94], "binding_within_the_cluster_lifted_off_and_frozen_eV": 7.05, "binding_of_that_frozen_cluster_to_the_slab_eV": 2.24, "distance_to_its_periodic_image_ang": 10.4, "atoms_from_its_middle_ang": ["Nb 1.13 -0.82 -0.19", "Nb 0.17 1.31 0.41", "Nb -1.30 -0.49 -0.21"], "nearest_slab_atoms_ang": ["H -1.65 -0.43 1.79", "O 0.39 2.47 -1.38", "O 1.71 -0.71 -2.41", "O -2.66 -0.04 -2.18", "H 2.43 2.08 1.30", "C -2.65 -0.96 1.96", "Si 0.97 0.93 -2.15", "H -0.40 2.87 -1.77", "H -0.07 -2.70 1.81", "O -4.18 -1.30 -0.54", "O 0.95 -3.19 -2.11", "H -2.49 -2.02 2.15", "H -3.52 1.63 0.22", "Si -4.23 -0.61 0.98", "Si 1.75 -2.16 -3.10", "H 2.50 3.64 0.44", "O -0.34 0.67 -3.18", "H 4.37 -0.86 -1.02", "Si -1.89 1.05 -3.15", "Si -4.08 -0.86 -2.09", "C 2.94 3.06 1.25"]}, "heaped": {"shape": "planar", "raised_atoms": 1, "distances_between_neighbours_ang": [2.27, 2.3, 2.57], "each_atom's_nearest_in_the_slab_ang": ["O 2.31, O 2.35, H 2.46, H 2.53", "H 2.36, H 2.36, H 2.45", "H 2.85, H 2.99, H 3.17"], "heights_over_the_clean_slab's_highest_atom_but_H_ang": [-2.16, -1.14, 0.01], "largest_move_of_a_slab_atom_but_H_ang": 1.19, "bader_charge_e": 0.53, "atoms'_Hirshfeld_moments_muB": [0.5, 1.1, -0.7], "moment_of_the_cell_muB": 1.0, "highest_filled_and_lowest_empty_level_on_the_mesh_from_the_vacuum_eV": [-3.09, -1.96], "binding_within_the_cluster_lifted_off_and_frozen_eV": 7.14, "binding_of_that_frozen_cluster_to_the_slab_eV": 1.93, "distance_to_its_periodic_image_ang": 10.6, "atoms_from_its_middle_ang": ["Nb 0.27 0.93 -1.07", "Nb 0.07 -1.42 -0.04", "Nb -0.34 0.49 1.11"], "nearest_slab_atoms_ang": ["O -1.70 1.28 -2.22", "O 2.17 2.22 -1.53", "H -1.06 -3.46 -0.38", "H 1.53 -1.11 -1.88", "H -1.76 -2.61 1.07", "H -2.14 0.80 -1.49", "H 1.32 2.78 1.47", "C -1.78 -3.54 0.46", "H -1.16 3.33 0.63", "O 2.16 -1.85 -2.22", "Si 2.28 2.45 -3.16", "H 3.08 -0.21 0.52", "Si -1.70 0.68 -3.75", "H 3.53 0.17 -1.13", "O -0.83 -0.68 -3.80"]}, "reacted": {"shape": "planar", "distances_between_neighbours_ang": [2.33, 2.44, 2.74], "each_atom's_nearest_in_the_slab_ang": ["H 2.00, O 2.20, O 2.35, C 2.36", "H 1.94, H 2.01, O 2.41", "H 1.91, H 2.15, O 2.22, C 2.39, C 2.50"], "heights_over_the_clean_slab's_highest_atom_but_H_ang": [-2.87, -2.22, -1.84], "slab_bonds_parted": {"C–H": 1, "H–O": 1}, "largest_move_of_a_slab_atom_but_H_ang": 2.3, "bader_charge_e": 2.73, "atoms'_Hirshfeld_moments_muB": [0.7, -0.6, 0.8], "moment_of_the_cell_muB": 1.0, "highest_filled_and_lowest_empty_level_on_the_mesh_from_the_vacuum_eV": [-2.71, -1.77], "distance_to_its_periodic_image_ang": 10.5, "atoms_from_its_middle_ang": ["Nb -0.10 1.37 -0.56", "Nb -1.15 -0.60 0.09", "Nb 1.25 -0.77 0.47"], "nearest_slab_atoms_ang": ["H 0.12 -1.92 -0.56", "H -1.81 1.26 0.47", "H 0.60 -2.53 1.52", "O 1.75 0.45 -1.31", "H 2.10 -2.81 0.40", "O -1.08 1.49 -2.69", "C 1.57 1.51 1.10", "O -2.12 -0.97 -2.09", "H 2.59 1.24 0.78", "H -2.23 2.61 -0.36", "C 1.55 -3.11 1.32", "H -2.90 -0.48 2.01", "H 1.43 1.24 2.16", "H -1.94 -1.97 2.24", "O -1.92 3.28 -1.03", "C -2.96 -1.55 2.25", "O -3.63 -2.20 -0.43", "H 2.24 -3.06 2.17", "Si 1.49 3.36 1.11", "Si -1.17 -0.10 -3.10", "O 1.69 3.94 -0.44", "Si -2.02 2.84 -2.59", "Si 1.78 -0.31 -2.72", "H -0.87 4.20 1.05", "Si -3.50 -1.86 -1.99"]}}, "lone_adatom": {"binding_against_the_free_atom_eV": {"r²SCAN+rVV10": 1.02, "PBEsol": 0.94, "rev-vdW-DF2": 1.0}, "in_r²SCAN+rVV10": {"each_atom's_nearest_in_the_slab_ang": ["O 2.30"], "heights_over_the_clean_slab's_highest_atom_but_H_ang": [-1.72], "largest_move_of_a_slab_atom_but_H_ang": 0.22, "bader_charge_e": 0.21, "atoms'_Hirshfeld_moments_muB": [4.3], "moment_of_the_cell_muB": 5.0, "highest_filled_and_lowest_empty_level_on_the_mesh_from_the_vacuum_eV": [-3.05, -1.76]}}, "free_atom's_unpaired_electrons": {"r²SCAN+rVV10": 5.0, "PBEsol": 5.0, "rev-vdW-DF2": 5.0, "HSE06+D3(BJ)": 5.0}, "bulk_metal_cohesive_energy_eV": {"r²SCAN+rVV10": 6.76, "PBEsol": 7.7, "rev-vdW-DF2": 7.34}, "clean_slab_in_r²SCAN+rVV10": {"band_edges_from_the_vacuum_on_a_2x2_mesh_through_Gamma_eV": [-6.86, -0.93]}, "other_runs": "Those of the lone adatom, the clean slab and the other references are in this pair's record of two atoms, and each smaller cluster's in its own.", "notes_on_the_results": {"doubts": ["The lone adatom lies 1.7 Å below the slab's highest atom but H, and so in the surface or a hollow of it.", "Under the flat cluster of 2, a slab atom over 4.5 Å away moved by 0.7 Å, so its energy may include a change of the surface itself.", "An atom of the flat cluster of 2 lies 2.2 Å below the slab's highest atom but H, and so in the surface or a hollow of it.", "Under the heaped cluster of 2, a slab atom over 4.5 Å away moved by 0.6 Å, so its energy may include a change of the surface itself.", "An atom of the heaped cluster of 2 lies 2.3 Å below the slab's highest atom but H, and so in the surface or a hollow of it.", "Under the flat cluster, a slab atom over 4.5 Å away moved by 1.0 Å, so its energy may include a change of the surface itself.", "An atom of the flat cluster lies 2.5 Å below the slab's highest atom but H, and so in the surface or a hollow of it.", "Under the heaped cluster, a slab atom over 4.5 Å away moved by 0.9 Å, so its energy may include a change of the surface itself.", "An atom of the heaped cluster lies 2.2 Å below the slab's highest atom but H, and so in the surface or a hollow of it.", "The flat cluster lies down in the surface or beneath it, and the heaped one higher, so heaped less flat compares two places, and isn't a preference of shape.", "With 1, 2 and 3 Nb a reacted structure lies lower in r²SCAN+rVV10, so the intact ones that the energies use are only metastable.", "The program questioned the state or energy of the free atom in PBEsol (fractionally_occupied_shell) and the free atom in rev-vdW-DF2 (fractionally_occupied_shell)."]}, "run_times": ["relaxations with a learned potential, and not DFT, 4 runs (163 atoms): 2 to 31 s each on one shared H100.", "search for a cluster's structures on the learned potential PET-MAD-S v1.6.0 (163 atoms): 2,457 s on 8 vCPUs (AMD EPYC).", "search for a cluster's structures on the learned potential PET-OMat-S v1.0.0 (163 atoms): 1,934 s on 8 vCPUs (AMD EPYC).", "r²SCAN+rVV10 points of a first look at a cluster, in the DFT code, 10 runs (163 atoms): 16 to 21 s each on one H100.", "r²SCAN+rVV10 points of a first look at a cluster (first steps chosen on PET-MAD-S v1.6.0, corrected to them), in the DFT code, 17 runs (163 atoms): 27 to 64 s each on one H100.", "r²SCAN+rVV10 points of a first look at a cluster (first steps chosen on PET-OMat-S v1.0.0, corrected to them), in the DFT code, 16 runs (163 atoms): 24 to 61 s each on one H100.", "r²SCAN+rVV10 points that relax a cluster (first steps chosen on PET-MAD-S v1.6.0, corrected to them), in the DFT code, 8 runs (163 atoms): 65 to 123 s each on one H100.", "r²SCAN+rVV10 points that relax a cluster, in the DFT code, 6 runs (163 atoms): 22 to 71 s each on one H100.", "r²SCAN+rVV10 points that relax a cluster, with the search for lower states, in the DFT code, 3 runs (163 atoms): 34 to 61 s each on one H100.", "r²SCAN+rVV10 points that relax a cluster, with the search for lower states (first steps chosen on PET-MAD-S v1.6.0, corrected to them), in the DFT code, 2 runs (163 atoms): 76 to 91 s each on one H100.", "search for a cluster's structures at the lone adatom's depth, on the learned potential PET-MAD-S v1.6.0, 3 runs (163 atoms): 474 to 502 s each on 16 vCPUs (AMD EPYC, Intel Xeon).", "search for a cluster's structures at the lone adatom's depth, on the learned potential PET-OMat-S v1.0.0, 3 runs (163 atoms): 370 to 654 s each on 16 vCPUs (AMD EPYC).", "r²SCAN+rVV10 points that relax a cluster (first steps chosen on PET-OMat-S v1.0.0, corrected to them), in the DFT code (163 atoms): 80 s on one H100.", "r²SCAN+rVV10 points that relax a cluster, with the search for lower states (first steps chosen on PET-OMat-S v1.0.0, corrected to them), in the DFT code (163 atoms): 74 s on one H100.", "PBEsol points that relax a cluster, with the search for lower states (first steps chosen on PET-MAD-S v1.6.0, corrected to them), in the DFT code (163 atoms): 80 s on one H100.", "rev-vdW-DF2 points that relax a cluster, with the search for lower states (first steps chosen on PET-MAD-S v1.6.0, corrected to them), in the DFT code (163 atoms): 107 s on one H100.", "r²SCAN+rVV10 single points of a cluster lifted off its slab, with the search for lower states, in the DFT code, 2 runs (3 atoms): 13 s each on one H100.", "PBEsol points that relax a cluster, with the search for lower states, in the DFT code, 3 runs (163 atoms): 24 to 117 s each on one H100.", "rev-vdW-DF2 points that relax a cluster, with the search for lower states, in the DFT code (163 atoms): 52 s on one H100."]}